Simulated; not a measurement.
{"series": "Adsorption of ammonia and the primary amines, RNH2, on amorphous HfO₂ with 6.7 OH per nm²", "what_changes": "the group R", "about": "These values are gathered from the members' own records, and the series may have further members that aren't given here. A pair of members is compared in the methods that have both. The methods disagree on it if two put it in opposite orders, each by more than any stated margin, and it's otherwise too close to tell if one is within that margin. Signs are counted likewise. A percentage is null where the mean size is within the margin. Agreement between methods doesn't show that they're right.", "quantities": [{"quantity": "adsorption energy, in eV", "methods_and_checks": ["Plane-wave PAW DFT, with one adsorbate in a periodic slab's cell. A learned potential proposed the poses, r²SCAN+rVV10 relaxed the best, and the other functionals took its lowest structure, which they relaxed again on metals and left as it was elsewhere, so another form may be lower in them. Each value is for the lowest structure found in which the adsorbate stays whole, counted from the clean slab and the free adsorbate, and is negative for binding. A member that reacted in every start, or in effect in its lowest structure, is missing. Reactions weren't searched for and no barrier was calculated, so a member with no remark on a lower product may be only metastable too. Members can also differ in their cell, as each one's coverage shows, and unlike surfaces in their slab's thickness and in how fully they're ended."], "members": [{"member": "NH3", "note": "0.8 per nm²; N bonded to the surface's Hf at 2.42 Å, reaching below the outermost atoms; its class is unchecked against measurements", "r²SCAN+rVV10": -1.06, "rev-vdW-DF2": -0.93, "RPBE-D3": -0.9, "HSE06-D3": -1.03, "ωB97M-V": -1.07}, {"member": "MeNH2", "note": "0.8 per nm²; N bonded to the surface's Hf at 2.42 Å, reaching below the outermost atoms; its class is unchecked against measurements", "r²SCAN+rVV10": -1.26, "rev-vdW-DF2": -1.1, "RPBE-D3": -1.11, "HSE06-D3": -1.25, "ωB97M-V": -1.29}, {"member": "EtNH2", "note": "0.8 per nm²; N bonded to the surface's Hf at 2.44 Å, reaching below the outermost atoms; its class is unchecked against measurements", "r²SCAN+rVV10": -1.35, "rev-vdW-DF2": -1.17, "RPBE-D3": -1.22, "HSE06-D3": -1.37, "ωB97M-V": -1.4}, {"member": "BuNH2", "note": "0.8 per nm²; N bonded to the surface's Hf at 2.44 Å, reaching below the outermost atoms; its class is unchecked against measurements", "r²SCAN+rVV10": -1.51, "rev-vdW-DF2": -1.31, "RPBE-D3": -1.38, "HSE06-D3": -1.57, "ωB97M-V": -1.58}, {"member": "tBuNH2", "note": "0.8 per nm²; N bonded to the surface's Hf at 2.44 Å, reaching below the outermost atoms; its class is unchecked against measurements", "r²SCAN+rVV10": -1.38, "rev-vdW-DF2": -1.19, "RPBE-D3": -1.26, "HSE06-D3": -1.44, "ωB97M-V": -1.45}, {"member": "aniline", "note": "0.8 per nm²; N bonded to the surface's Hf at 2.46 Å, hydrogen-bonded, reaching below the outermost atoms; its class is unchecked against measurements", "r²SCAN+rVV10": -1.37, "rev-vdW-DF2": -1.15, "RPBE-D3": -1.23, "HSE06-D3": -1.51, "ωB97M-V": -1.47}], "agreement": {"margin": 0.05, "all methods": {"on_each_member's_sign": {"agree": 6, "disagree": 0}, "on_each_pair's_order": {"agree": 11, "disagree": 0, "too_close_to_tell": 4}}, "rev-vdW-DF2 against r²SCAN+rVV10": {"on_each_member's_sign": {"agree": 6, "disagree": 0}, "on_each_pair's_order": {"agree": 11, "disagree": 0, "too_close_to_tell": 4}, "mean_difference": 0.18, "mean_absolute_difference_as_percent_of_the_mean_size": 13.6, "mean_absolute_difference_in_changes_between_members_as_percent_of_their_mean_size": 22.1}, "RPBE-D3 against r²SCAN+rVV10": {"on_each_member's_sign": {"agree": 6, "disagree": 0}, "on_each_pair's_order": {"agree": 12, "disagree": 0, "too_close_to_tell": 3}, "mean_difference": 0.138, "mean_absolute_difference_as_percent_of_the_mean_size": 10.5, "mean_absolute_difference_in_changes_between_members_as_percent_of_their_mean_size": 10.3}, "HSE06-D3 against r²SCAN+rVV10": {"on_each_member's_sign": {"agree": 6, "disagree": 0}, "on_each_pair's_order": {"agree": 12, "disagree": 0, "too_close_to_tell": 3}, "mean_difference": -0.04, "mean_absolute_difference_as_percent_of_the_mean_size": 4.0, "mean_absolute_difference_in_changes_between_members_as_percent_of_their_mean_size": 41.8}, "ωB97M-V against r²SCAN+rVV10": {"on_each_member's_sign": {"agree": 6, "disagree": 0}, "on_each_pair's_order": {"agree": 12, "disagree": 0, "too_close_to_tell": 3}, "mean_difference": -0.055, "mean_absolute_difference_as_percent_of_the_mean_size": 4.2, "mean_absolute_difference_in_changes_between_members_as_percent_of_their_mean_size": 22.4}}}]}